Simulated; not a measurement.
{"formula": "CsLi2(SH)3", "space_group": "P2_1/m", "property": "effective masses", "method": {"name": "r²SCAN without spin–orbit coupling or phonons, as the bare bands' conductivity masses, averaged over each edge's carriers at 300 K", "program": "The DFT code and BoltzTraP2 26.3.1", "known_error": "We have no test on bands as narrow as its holes', whose masses depend strongly on the functional, and whose real carriers often hop as small polarons, while in our tests the electrons' masses of 12 semiconductors were 8% off HSE06's."}, "notes": ["A carrier's mass is the harmonic mean over directions.", "The distance to the next band is the least at one k-point, among the states within 0.1 eV of the edge.", "Coordinates of k are in the reciprocal axes of the conventional cell.", "The remaining notes are on the crystal's structure and ground state.", "The gap in r²SCAN is typically 20 to 30% too narrow, by our tests."], "structure": {"cell": {"a": 7.433, "b": 6.193, "c": 7.841, "beta": 102.04}, "sites": [["Cs", "2e", 0.1601, 0.25, 0.2907], ["Li", "4f", 0.3563, -0.0006, 0.8187], ["H", "2e", 0.5897, 0.25, 0.5364], ["H", "2e", 0.7808, 0.25, 0.8855], ["H", "2e", 1.0001, 0.25, 0.6659], ["S", "2e", 0.1074, 0.25, 0.8277], ["S", "2e", 0.6124, 0.25, 0.9256], ["S", "2e", 0.7031, 0.25, 0.4237]], "relaxed_in": "r²SCAN", "starting_structure": "a guess, made by putting other elements into another crystal's structure, and relaxing or resizing it with learned potentials"}, "values": {"electron_mass_mₑ": 0.81, "electron_masses_by_direction_mₑ": {"normal to the ab plane": 0.71, "along a": 0.78, "along b": 0.97}, "electron_density_of_states_mass_mₑ": 1.3, "effective_density_of_conduction_states_at_300_K_per_cm3": 3.5e+19, "conduction_bottom_at": "near k = (0.24, 0, −0.13)", "distance_to_the_next_conduction_band_eV": 0.2, "hole_mass_mₑ": 4.3, "hole_masses_by_direction_mₑ": {"along b": 2.0, "at 11° from [101]": 9.3, "at 8° from [10−1]": 12}, "hole_density_of_states_mass_mₑ": 6.5, "effective_density_of_valence_states_at_300_K_per_cm3": 4.1e+20, "valence_top_at": "Γ", "distance_to_the_next_valence_band_eV": 0.0}, "ground_state": {"method": "r²SCAN", "program": "dft", "energy_above_hull_meV_per_atom": 0, "magnetic_order": "none"}, "run_times": {"this_property": ["r²SCAN single point with band energies, 6 runs (18 atoms, 24 k-points): from 7 s (bands at 55 k-points) to 15 s (bands at 320 k-points) on 16 vCPUs (AMD EPYC), summing to 61 s.", "r²SCAN single point with band energies (18 atoms, 24 k-points, bands at 1 k-point): 8 s on 4 vCPUs (AMD EPYC).", "BoltzTraP2, band interpolation and Boltzmann transport (18 atoms, 8 bands, 635 irreducible k-points): 21 s on 4 vCPUs (Intel Xeon).", "Together these used 18 vCPU-minutes."]}}